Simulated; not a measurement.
{"property": "nucleation of a metal on a surface: a small cluster", "metal": "Ti", "atoms": 3, "substrate": "4H-SiC(0001), with one H on each top Si atom", "series": ["Ti clusters on 4H-SiC(0001), with one H on each top Si atom, by the number of atoms", "Clusters of 3 atoms on 4H-SiC(0001), with one H on each top Si atom, by the metal", "Clusters of 3 Ti atoms, by the substrate"], "slab": "The slab was cut from the bulk crystal, with 4 bilayers and an H-capped back. The lowest bilayer and its H are held. Its cell has 120 atoms. It ends on a hexagonally stacked bilayer, which is one of this polytype's two sorts of terrace.", "method": "Plane-wave PAW DFT, with a dipole correction, a 2×2 k-mesh and 0.03 eV of Gaussian smearing, from which the energies are extrapolated to none. r²SCAN+rVV10 (cutoff 510 eV) chose the structures. PBEsol (510 eV) and rev-vdW-DF2 (510 eV) relaxed those again wherever they give a value, with no wider search. All are on r²SCAN+rVV10's lattice. In the DFT code each final energy had a search for lower electronic states with collinear spins, which doesn't try every magnetic order. There is no spin–orbit, zero-point or thermal term, and no vibrations were calculated. The free atom is in each method's lowest state, which needn't be the real atom's.", "search": "The learned potentials PET-MAD-S v1.6.0 and PET-OMat-S v1.0.0 (with D3) and a third one relaxed 594 random, grown and altered starts, some of them as deep as the lone adatom, and any that split or came within 4.3 Å of its periodic image was dropped. r²SCAN+rVV10 at 450 eV on a 1×1 k-mesh shifted off Γ began to relax 17 of their low structures, and went on with 1, of which 1 had the full settings. A potential also chose some of the relaxations' steps, but every structure here ends on DFT's own forces (at most 0.06 eV/Å, or 0.08 in the other relaxed methods). The lone adatom was relaxed from a structure that another search had found.", "definitions": "On the learned potentials most of this metal's clusters break bonds of this surface, so flat and heaped ones aren't compared. The energies are of the lowest structure that was met by relaxing clusters onto the surface, and include any reaction, so the binding against free atoms is only a lower bound. A positive binding is a gain.", "known_errors": "This method missed our own marks against measurements. In r²SCAN+rVV10, dimers' binding on metals had a median error of 47% (0.09 eV; always guessing the measured median gives 34%), too strong in 6 of 14, with the right sign in 10 of 11 changes over 0.1 eV. Lone atoms' binding, nearly all on metals, had a median error of 26% (0.53 eV; always guessing the measured median gives 15%), too strong in 21 of 26, with the right sign in 48 of 62 changes over 0.1 eV. Whether the flat cluster of six is the lower gave the observed wetting in 50 of 59 pairs, and wrongly said 'wets' in 9 and 'does not wet' in 0, while guessing that metals alone are wetted gets 50. No nitride, silica or passivated face was among these. A search of twice the effort from another seed, on 5 random pairs of this sort, ended over 0.1 eV lower for 3 of 10 structures and as much higher for 1 (by at most 0.6 eV, or 4% of that one's binding against free atoms).", "doubts": ["Some of these results are doubtful; see the notes after them."], "energies_eV": {"binding per atom, against lone adatoms": {"r²SCAN+rVV10": 1.62, "PBEsol": 2.05, "rev-vdW-DF2": 1.88}, "energy per atom over the bulk metal": {"r²SCAN+rVV10": 1.22, "PBEsol": 1.04, "rev-vdW-DF2": 1.2}, "binding per atom, against free atoms": {"r²SCAN+rVV10": 3.66, "PBEsol": 4.78, "rev-vdW-DF2": 4.19}}, "agreement_on_the_sign": {"binding per atom, against lone adatoms": "all 3 methods agree"}, "structures_in_r²SCAN+rVV10": {"surface_cell_ang": [[10.65, 0.0], [-5.33, 9.22]], "lowest": {"shape": "planar", "distances_between_neighbours_ang": [2.58, 2.62, 2.62], "each_atom's_nearest_in_the_slab_ang": ["H 1.85, H 1.90, H 1.99, Si 2.45, C 2.50, Si 2.55, Si 2.75", "H 1.85, H 1.85, H 2.00, H 2.00, Si 2.47, C 2.58, Si 2.80, Si 2.80", "H 1.85, H 1.90, H 1.99, Si 2.45, C 2.50, Si 2.55, Si 2.75"], "heights_over_the_clean_slab's_highest_atom_but_H_ang": [1.86, 1.95, 1.86], "slab_bonds_parted": {"H–Si": 3}, "largest_move_of_a_slab_atom_but_H_ang": 0.15, "bader_charge_e": 3.71, "atoms'_Hirshfeld_moments_muB": [0.1, 0.0, -0.1], "moment_of_the_cell_muB": 0.0, "highest_filled_and_lowest_empty_level_on_the_mesh_from_the_vacuum_eV": [-4.4, -3.06], "binding_within_the_cluster_lifted_off_and_frozen_eV": 3.38, "binding_of_that_frozen_cluster_to_the_slab_eV": 7.59, "distance_to_its_periodic_image_ang": 8.5, "atoms_from_its_middle_ang": ["Ti -0.76 -1.29 -0.03", "Ti 1.52 0.00 0.06", "Ti -0.76 1.29 -0.03"], "nearest_slab_atoms_ang": ["H -1.61 0.00 0.98", "H 0.78 -1.36 1.08", "H 0.78 1.36 1.08", "H -0.03 3.10 -0.41", "H -0.03 -3.10 -0.41", "H 2.77 1.49 -0.39", "H 2.77 -1.49 -0.39", "Si 0.06 0.00 -1.94", "C -0.84 1.55 -2.51", "C -0.84 -1.55 -2.51", "Si -2.64 1.52 -1.74", "Si -2.64 -1.52 -1.74", "C 1.86 0.00 -2.50", "Si 0.06 3.07 -1.96", "Si 0.06 -3.07 -1.96", "Si 2.72 1.56 -1.94", "Si 2.72 -1.56 -1.94"]}}, "lone_adatom": {"binding_against_the_free_atom_eV": {"r²SCAN+rVV10": 2.04, "PBEsol": 2.74, "rev-vdW-DF2": 2.31}, "in_r²SCAN+rVV10": {"each_atom's_nearest_in_the_slab_ang": ["H 1.76, H 1.95, H 1.96, Si 2.51, C 2.59, Si 2.76, Si 2.76"], "heights_over_the_clean_slab's_highest_atom_but_H_ang": [1.98], "slab_bonds_parted": {"H–Si": 3}, "largest_move_of_a_slab_atom_but_H_ang": 0.13, "bader_charge_e": 1.32, "atoms'_Hirshfeld_moments_muB": [1.6], "moment_of_the_cell_muB": 2.0, "highest_filled_and_lowest_empty_level_on_the_mesh_from_the_vacuum_eV": [-5.12, -3.88]}}, "free_atom's_unpaired_electrons": {"r²SCAN+rVV10": 4.0, "PBEsol": 4.0, "rev-vdW-DF2": 3.5, "HSE06+D3(BJ)": 2.0}, "bulk_metal_cohesive_energy_eV": {"r²SCAN+rVV10": 4.88, "PBEsol": 5.82, "rev-vdW-DF2": 5.38}, "clean_slab_in_r²SCAN+rVV10": {"band_edges_from_the_vacuum_on_a_3x3_mesh_through_Gamma_eV": [-6.13, -3.29]}, "other_runs": "Those of the lone adatom, the clean slab and the other references are in this pair's record of two atoms, and each smaller cluster's in its own.", "notes_on_the_results": {"doubts": ["On the learned potentials, bonds of the slab parted under 100% of the clusters of four that were let down on it. Such structures are many, so a lower one may well have been missed, for the lone adatom too."]}, "run_times": ["relaxations with a learned potential, and not DFT, 2 runs (123 atoms): 11 to 22 s each on one shared H100.", "search for a cluster's structures on the learned potential PET-MAD-S v1.6.0 (123 atoms): 1,879 s on 8 vCPUs (AMD EPYC).", "search for a cluster's structures on the learned potential PET-OMat-S v1.0.0 (123 atoms): 1,187 s on 8 vCPUs (AMD EPYC).", "r²SCAN+rVV10 points of a first look at a cluster, in the DFT code, 6 runs (123 atoms): 136 to 421 s each on 8 vCPUs (AMD EPYC 9755).", "r²SCAN+rVV10 points of a first look at a cluster (first steps chosen on PET-MAD-S v1.6.0, corrected to them), in the DFT code, 2 runs (123 atoms): 164 to 179 s each on 8 vCPUs (AMD EPYC 9755).", "r²SCAN+rVV10 points of a first look at a cluster (first steps chosen on PET-OMat-S v1.0.0, corrected to them), in the DFT code (123 atoms): 147 s on 8 vCPUs (AMD EPYC 9755).", "r²SCAN+rVV10 points that relax a cluster, in the DFT code (123 atoms): 302 s on 8 vCPUs (AMD EPYC 9755).", "r²SCAN+rVV10 points that relax a cluster, with the search for lower states, in the DFT code (123 atoms): 780 s on 16 vCPUs (Intel Xeon 6975P-C).", "search for a cluster's structures at the lone adatom's depth, on the learned potential PET-MAD-S v1.6.0, 2 runs (123 atoms): 124 to 137 s each on 16 vCPUs (AMD EPYC, Intel Xeon).", "search for a cluster's structures at the lone adatom's depth, on the learned potential PET-OMat-S v1.0.0, 2 runs (123 atoms): 83 to 145 s each on 16 vCPUs (AMD EPYC, Intel Xeon).", "r²SCAN+rVV10 points of a first look at a cluster (first steps chosen on PET-MAD-S v1.6.0, corrected to them), in the DFT code, 4 runs (123 atoms): 20 to 40 s each on one H100.", "r²SCAN+rVV10 points of a first look at a cluster (first steps chosen on PET-OMat-S v1.0.0, corrected to them), in the DFT code, 3 runs (123 atoms): 21 to 49 s each on one H100.", "PBEsol points that relax a cluster, with the search for lower states, in the DFT code (123 atoms): 238 s on 16 vCPUs (AMD EPYC).", "rev-vdW-DF2 points that relax a cluster, with the search for lower states, in the DFT code (123 atoms): 321 s on 16 vCPUs (Intel Xeon).", "r²SCAN+rVV10 single points of a cluster lifted off its slab, with the search for lower states, in the DFT code (3 atoms): 785 s on 8 vCPUs (AMD EPYC 9755)."]}